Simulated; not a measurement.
{"formula": "Ba3Eu2Si2N6", "space_group": "C2/c", "property": "effective masses", "method": {"name": "r²SCAN without spin–orbit coupling or phonons, as the bare bands' conductivity masses, averaged over each edge's carriers at 300 K", "program": "The DFT code and BoltzTraP2 26.3.1", "known_error": "We have no test on magnets or on bands as narrow as its holes', whose masses depend strongly on the functional, and whose real carriers often hop as small polarons."}, "notes": ["A carrier's mass is the harmonic mean over directions.", "The distance to the next band is the least at one k-point, among the states within 0.1 eV of the edge.", "A density-of-states mass is that of one band with both spins which would hold as many carriers.", "Spin–orbit coupling on its heavy atoms can change the masses markedly.", "The moments are held in their order, which a real crystal may have lost at 300 K. Another order, even of nearly the same energy, can halve or double a heavy mass.", "Values are capped at 50 mₑ. A heavier mass is only rough, and the interpolation's noise can make it far too light.", "r²SCAN puts europium's filled 4f states too high, so the holes here may be theirs where a real crystal's aren't.", "Coordinates of k are in the reciprocal axes of the conventional cell.", "The remaining notes are on the crystal's structure and ground state.", "r²SCAN can make the volume of a compound of divalent Eu 5% too small.", "r²SCAN puts europium's filled 4f states too high, so the real gap may be much wider than r²SCAN's.", "r²SCAN can choose the wrong magnetic order, or give one to a crystal that really has none."], "caution": "Some of these results are doubtful; see the notes after them.", "structure": {"cell": {"a": 10.162, "b": 6.914, "c": 13.482, "beta": 101.71}, "sites": [["Ba", "4e", 0, 0.0962, 0.25], ["Ba", "8f", 0.0622, 0.2346, 0.9945], ["Eu", "8f", 0.1544, 0.4372, 0.7149], ["Si", "8f", 0.222, 0.3526, 0.4229], ["N", "8f", 0.0655, 0.4511, 0.3721], ["N", "8f", 0.1633, 0.0964, 0.654], ["N", "8f", 0.2135, 0.0939, 0.4454]], "relaxed_in": "r²SCAN", "starting_structure": "a guess, made by putting other elements into another crystal's structure, and relaxing or resizing it with learned potentials"}, "values": {"electron_mass_mₑ": 1.6, "electron_masses_by_direction_mₑ": {"at 22° from a": 1.1, "at 8° from [101]": 1.8, "along b": 2.5}, "electron_density_of_states_mass_mₑ": 1.2, "effective_density_of_conduction_states_at_300_K_per_cm3": 3.3e+19, "conduction_bottom_at": "Γ", "distance_to_the_next_conduction_band_of_its_spin_eV": 0.05, "distance_to_the_conduction_bottom_of_the_other_spin_eV": 0.03, "hole_mass_mₑ": 8.4, "hole_masses_by_direction_mₑ": {"along a": 3.6, "along b": 13, "normal to the ab plane": "over 50"}, "hole_density_of_states_mass_mₑ": 4.7, "effective_density_of_valence_states_at_300_K_per_cm3": 2.5e+20, "valence_top_at": "zone-boundary point k = (1, 0, 0)", "distance_to_the_next_valence_band_of_its_spin_eV": 0.0, "distance_to_the_valence_top_of_the_other_spin_eV": 1.78}, "ground_state": {"method": "r²SCAN", "program": "dft", "energy_above_hull_meV_per_atom": 16, "magnetic_order": "ferromagnetic"}, "notes_on_the_results": {"notes": ["Holes, whose edge lies at the zone-boundary point k = (1, 0, 0): 3.64 mₑ along a, 13.4 along b and 120 normal to the ab plane, with a harmonic mean of 8.39. Their density-of-states mass, that of one band with both spins which would hold as many carriers as all their valleys do, is 4.67 mₑ. At the edge's own wavevector, the next band of its spin lies 0.03 eV lower. Among the states within 0.1 eV of the edge, that vertical distance falls to zero. The other spin's edge lies about 1.78 eV lower.", "The gap of these bands, 0.10 eV, is well under HSE06's, 1.12, so their edges may be other states than the real ones, or have other shapes."]}, "run_times": {"this_property": ["r²SCAN single point with band energies, 6 runs (26 atoms, 100 k-points, spin-polarised): from 47 s (bands at 39 k-points) to 9.3 min (bands at 320 k-points) on 16 vCPUs, summing to 20 min.", "BoltzTraP2, band interpolation and Boltzmann transport (26 atoms, 31 bands, 563 irreducible k-points): 29 s on 4 vCPUs (Intel Xeon).", "Together these used 5.3 vCPU-hours."]}}